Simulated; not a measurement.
{"series": "The slip by 1/3[1 -1 0 0] on (0 0 0 1) in hcp Ru, by biaxial strain", "what_changes": "the biaxial strain", "about": "These values are gathered from the members' own records, and the series may have further members that aren't given here. A pair of members is compared in the methods that have both. The methods disagree on it if two put it in opposite orders, each by more than any stated margin, and it's otherwise too close to tell if one is within that margin. Signs are counted likewise. A percentage is null where the mean size is within the margin. Agreement between methods doesn't show that they're right.", "quantities": [{"quantity": "the highest energy on the straight path, in mJ/m²", "methods_and_checks": [{"for": ["−2% of biaxial strain", "+2% of biaxial strain"], "about": "r²SCAN relaxed a member in the DFT code, with plane waves and PAW, and any other functional is a single point on that structure, scaled to its own volume but for HSE06 and TASK. The strain lies in the fault's plane, and the crystal is free along the normal. The energy of slip hasn't been checked against measurements. The effect of strain or of carriers hasn't been checked against measurements."}, {"for": ["none"], "about": "r²SCAN relaxed a member in the DFT code, with plane waves and PAW, and any other functional is a single point on that structure, scaled to its own volume but for HSE06 and TASK. The energy of slip hasn't been checked against measurements."}], "members": [{"member": "−2% of biaxial strain", "r2SCAN": 1001.0, "PBEsol": 1023.0, "RPBE": 895.0, "LDA": 1058.0}, {"member": "none", "r2SCAN": 1026.0, "PBEsol": 1048.0, "RPBE": 916.0, "LDA": 1086.0}, {"member": "+2% of biaxial strain", "r2SCAN": 1039.0, "PBEsol": 1062.0, "RPBE": 926.0, "LDA": 1102.0}], "agreement": {"margin": 5.0, "all methods": {"on_each_member's_sign": {"agree": 3, "disagree": 0}, "on_each_pair's_order": {"agree": 3, "disagree": 0}}, "PBEsol against r2SCAN": {"on_each_member's_sign": {"agree": 3, "disagree": 0}, "on_each_pair's_order": {"agree": 3, "disagree": 0}, "mean_difference": 22.3, "mean_absolute_difference_as_percent_of_the_mean_size": 2.2, "mean_absolute_difference_in_changes_between_members_as_percent_of_their_mean_size": 2.6}, "RPBE against r2SCAN": {"on_each_member's_sign": {"agree": 3, "disagree": 0}, "on_each_pair's_order": {"agree": 3, "disagree": 0}, "mean_difference": -110.0, "mean_absolute_difference_as_percent_of_the_mean_size": 10.7, "mean_absolute_difference_in_changes_between_members_as_percent_of_their_mean_size": 18.4}, "LDA against r2SCAN": {"on_each_member's_sign": {"agree": 3, "disagree": 0}, "on_each_pair's_order": {"agree": 3, "disagree": 0}, "mean_difference": 60.0, "mean_absolute_difference_as_percent_of_the_mean_size": 5.9, "mean_absolute_difference_in_changes_between_members_as_percent_of_their_mean_size": 15.8}}}]}